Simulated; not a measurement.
{"material": "P4₂/mnm SnO₂(100) on R-3m KPrTe₂(10-14)", "family": "junctions of semiconductors and insulators", "design": {"substrate": "KPrTe2", "film": "SnO2", "fit": 1}, "method": "One abrupt interface between two stoichiometric slabs in vacuum, at 0 K, with the film strained to the substrate. Indices are on the axes of each space group's standard setting. Each crystal was relaxed beforehand in r²SCAN+rVV10 in VASP. The learned potential PET-MAD ranked its faces and endings, and with D3 chose the arrangement, and but for magnetic metals and some other magnets set the film's thinning and inner displacements and each slab's far face, which DFT holds as they are. r²SCAN+rVV10 in our DFT code (PAW, 480 eV, dipole correction) relaxed up to 6 Å on each side of the interface, and the same atoms of each slab alone, for up to three pairs of endings. The values are those of the pair with the highest work of separation less the cost of its two cuts, which is the potential's less what the bare slabs gain in DFT. Band edges are those of the unstrained bulk crystals in HSE06, plus any spin–orbit shift from r²SCAN in VASP, lined up by the atoms' potentials in each slab's middle, and followed to the interface along any field there.", "check_against_measurements": {"summary": "The valence offsets were compared with published measurements on 103 pairs, whatever face was measured, and the conduction offsets on 40, many of them derived from measured gaps. They were 0.91 and 0.93 eV off (root mean square). Half of the valence offsets were within 0.38 eV, but 19 missed by over 1 eV, and the worst by 3.9 eV. Sorted afterwards, those with a face that is said to be made neutral by a partly filled plane, or with a warning of a field, did no better than predicting no change, and those with a gap of over 6 eV were about 1.2 eV off. The work and the dipole are unchecked. About a fifth of the library was added after this comparison: most of its magnets, ordered alloys and semimetals, every crystal of over 24 atoms, and those with Pr, Nd or a noble gas.", "properties": {"valence offset": {"bar": "missed, with a mean error in a change of 0.92 eV, against a bar of 0.35 and 1.76 for predicting no change", "least_change_taken_as_resolved": "0.95 eV"}, "conduction offset": {"bar": "missed, with a mean error in a change of 0.70 eV, against a bar of 0.35 and 1.42 for predicting no change", "least_change_taken_as_resolved": "0.95 eV"}}}, "warnings": ["The 4f electrons of Pr are held in the core, as for a trivalent atom, by pslibrary's PAW files with an added f projector that was set by agreement with VASP.", "In real KPrTe₂, 4f levels can lie inside this gap, which may then be narrower, and neither code has them.", "Nothing tests how far the two crystals would react in time, or whether this interface could be grown. Other faces, endings or oxygen contents can give very different values."], "caution": "Some of these results are doubtful; see the notes after them.", "substrate": {"formula": "KPrTe2", "space_group": "R-3m", "lattice_lengths_A": [4.626, 4.626, 24.361], "face": "(10-14)", "cells_in_the_ending": 1, "outer_planes_before_relaxing": "KPrTe₂, KPrTe₂ at 3.5 Å", "on_the_relaxed_bare_face": "each element's outermost atom lies at a depth of 0.0 Å for Te, 0.1 Å for K and 0.4 Å for Pr", "hse06_gap_eV": 1.6, "r2scan_rvv10_gap_without_spin_orbit_coupling_eV": 1.53, "spin_orbit_coupling_included": true, "bare_ionisation_energy_eV": 4.71, "bare_electron_affinity_eV": 3.11}, "film": {"formula": "SnO2", "space_group": "P4_2/mnm", "lattice_lengths_A": [4.752, 4.752, 3.205], "face": "(100)", "cells_in_the_ending": 1, "outer_planes_before_relaxing": "O, Sn at 0.9 Å, O at 1.8 Å, O at 2.4 Å", "on_the_relaxed_bare_face": "each element's outermost atom lies at a depth of 0.0 Å for O and 1.0 Å for Sn", "note": "The lattice lengths are the unstrained crystal's, and the bare levels the strained film's.", "hse06_gap_eV": 2.85, "r2scan_rvv10_gap_without_spin_orbit_coupling_eV": 1.75, "spin_orbit_coupling_included": true, "bare_ionisation_energy_eV": 9.17, "bare_electron_affinity_eV": 6.32}, "fit": "3 cells of SnO₂(100) on 1 of KPrTe₂(10-14), with [010] along [1-210], in 45.0 Å² and 100 atoms; the film is strained by +1.1% and −2.6% in the plane and +1.2% along its normal", "values": {"valence_offset_eV": -3.03, "conduction_offset_eV": -1.78, "work_of_separation_J_per_m2": 1.0, "shortest_distance_across_A": 2.37, "interface_dipole_eV": 1.43, "alignment": "a broken gap (type III), with the lower conduction edge in SnO₂ and the higher valence edge in KPrTe₂"}, "standard_errors": {"valence_offset_eV": 0.2, "conduction_offset_eV": 0.2, "interface_dipole_eV": 0.2}, "definitions": {"valence_offset_eV": "The film's valence edge less the substrate's.", "conduction_offset_eV": "The film's conduction edge less the substrate's.", "work_of_separation_J_per_m2": "The energy to part the interface into two relaxed slabs, with the film still strained.", "shortest_distance_across_A": "The shortest distance between an atom of the substrate and one of the film.", "interface_dipole_eV": "How far joining raises the film's levels against the substrate's, from where a common vacuum level puts them.", "standard_errors": "Rough allowances for tied endings, a field in a slab, charge in r²SCAN's bands or a semimetal's gap on the k-mesh. They aren't statistical, and leave out the method's own error."}, "search": ["the learned potential PET-MAD, with D3's dispersion, relaxed 32 placings, and has a work of separation of 1.03 J/m² for this one", "KPrTe₂ ends, before relaxing and in one cell of its face, in KPrTe₂, KPrTe₂ at 3.5 Å", "SnO₂ ends, before relaxing and in one cell of its face, in O, Sn at 0.9 Å, O at 1.8 Å, O at 2.4 Å", "the potential has no spin, and was given La in place of Pr"], "other_endings": [], "bonding": "shortest distance across 2.37 Å (O–Pr, the film's atom first); contacts within 1.17 times their covalent radii and 0.7 Å of both atoms' shortest: O–Pr 4.4 per nm² at 2.37–2.60 Å, O–K 2.2 per nm² at 2.53 Å, Sn–Te 2.2 per nm² at 2.92 Å", "structure": {"cell_A": [[4.626, 0.0, 0.0], [0.0, 9.72, 0.0], [0.0, 0.0, 56.0]], "symbols": "Te K Pr Te Te K Pr Te Te K Pr Te Te K Pr Te Te K Pr Te Te K Pr Te Te K Pr Te O Sn O O Sn O O Sn O O Sn O O Sn O O Sn O O Sn O O Sn O O Sn O O Sn O O Sn O O Sn O O Sn O O Sn O O Sn O O Sn O O Sn O O Sn O O Sn O O Sn O O Sn O O Sn O O Sn O O Sn O", "substrate_atoms": 28, "positions_from_the_learned_potential_A": [[2.32, 8.75, 7.21], [0.01, 6.1, 7.37], [0.0, 1.12, 7.6], [2.31, 3.39, 7.52], [4.63, 1.26, 10.73], [2.31, 8.35, 10.75], [2.31, 3.52, 10.76], [4.62, 5.74, 10.89], [2.31, 3.55, 14.01], [0.0, 0.91, 14.15], [0.0, 5.77, 14.15], [2.31, 8.0, 14.28], [4.63, 5.75, 17.36], [2.31, 3.11, 17.49], [2.31, 7.97, 17.49], [0.0, 0.48, 17.63], [2.31, 7.95, 20.71], [0.0, 5.32, 20.84], [0.0, 0.46, 20.84], [2.31, 2.68, 20.98], [4.62, 0.5, 24.0], [2.3, 7.57, 24.38], [2.32, 2.79, 24.24], [4.62, 4.99, 24.53], [2.36, 2.52, 27.34], [4.61, 9.68, 27.39], [0.02, 4.66, 27.98], [2.33, 7.14, 28.07], [2.71, 4.4, 48.79], [3.32, 6.02, 47.77], [4.42, 4.4, 46.91], [2.04, 6.02, 46.22], [1.08, 4.4, 45.34], [0.15, 6.02, 44.44], [2.47, 4.4, 43.85], [3.38, 6.02, 42.94], [4.27, 4.4, 42.0], [1.95, 6.02, 41.48], [1.07, 4.4, 40.54], [0.18, 6.01, 39.6], [2.49, 4.39, 39.08], [3.38, 6.02, 38.13], [4.27, 4.4, 37.19], [1.95, 6.02, 36.67], [1.07, 4.4, 35.73], [0.16, 6.03, 34.8], [2.4, 4.42, 34.18], [3.41, 6.06, 33.32], [4.3, 4.37, 32.56], [2.11, 6.03, 31.73], [1.08, 4.38, 31.18], [0.2, 5.76, 30.01], [2.71, 7.64, 48.79], [3.32, 9.26, 47.77], [4.42, 7.64, 46.91], [2.04, 9.26, 46.22], [1.08, 7.64, 45.34], [0.15, 9.26, 44.44], [2.47, 7.64, 43.85], [3.38, 9.26, 42.94], [4.27, 7.64, 42.0], [1.95, 9.26, 41.48], [1.07, 7.64, 40.54], [0.18, 9.25, 39.6], [2.49, 7.63, 39.08], [3.38, 9.26, 38.13], [4.27, 7.64, 37.19], [1.95, 9.26, 36.67], [1.07, 7.64, 35.73], [0.16, 9.25, 34.78], [2.47, 7.66, 34.19], [3.42, 9.24, 33.26], [4.37, 7.63, 32.3], [2.1, 9.29, 31.68], [1.08, 7.65, 30.68], [0.25, 9.39, 29.89], [2.71, 1.16, 48.79], [3.32, 2.78, 47.77], [4.42, 1.16, 46.91], [2.04, 2.78, 46.22], [1.08, 1.16, 45.34], [0.15, 2.78, 44.44], [2.47, 1.16, 43.85], [3.38, 2.78, 42.94], [4.27, 1.16, 42.0], [1.95, 2.78, 41.48], [1.07, 1.16, 40.54], [0.18, 2.77, 39.6], [2.49, 1.15, 39.08], [3.38, 2.78, 38.13], [4.27, 1.16, 37.19], [1.95, 2.78, 36.67], [1.07, 1.16, 35.73], [0.16, 2.77, 34.83], [2.45, 1.12, 34.22], [3.36, 2.75, 33.43], [4.35, 1.2, 32.47], [2.13, 2.73, 31.78], [0.99, 1.19, 30.92], [0.38, 2.93, 29.94]], "relaxed_positions_A": [[2.32, 8.75, 7.21], [0.01, 6.1, 7.37], [0.0, 1.12, 7.6], [2.31, 3.39, 7.52], [4.63, 1.26, 10.73], [2.31, 8.35, 10.75], [2.31, 3.52, 10.76], [4.62, 5.74, 10.89], [2.31, 3.55, 14.01], [0.0, 0.91, 14.15], [0.0, 5.77, 14.15], [2.31, 8.0, 14.28], [4.63, 5.75, 17.36], [2.31, 3.11, 17.49], [2.31, 7.97, 17.49], [0.0, 0.48, 17.63], [2.31, 7.95, 20.71], [0.0, 5.32, 20.84], [0.0, 0.46, 20.84], [2.31, 2.68, 20.98], [4.61, 0.47, 24.01], [2.28, 7.53, 24.25], [2.29, 2.7, 24.22], [4.6, 4.92, 24.59], [2.31, 2.43, 27.41], [4.55, 9.59, 27.32], [-0.05, 4.58, 27.91], [2.29, 7.03, 27.97], [2.75, 4.38, 48.68], [3.36, 6.0, 47.66], [4.45, 4.38, 46.8], [2.07, 6.0, 46.1], [1.11, 4.38, 45.22], [0.19, 6.0, 44.32], [2.5, 4.38, 43.73], [3.41, 6.0, 42.82], [4.3, 4.39, 41.88], [1.99, 6.01, 41.36], [1.1, 4.38, 40.42], [0.21, 6.0, 39.48], [2.53, 4.38, 38.96], [3.41, 6.0, 38.02], [4.3, 4.39, 37.08], [1.99, 6.01, 36.56], [1.1, 4.38, 35.61], [0.18, 6.02, 34.72], [2.45, 4.4, 34.1], [3.44, 6.05, 33.21], [4.38, 4.36, 32.5], [2.13, 6.01, 31.65], [1.1, 4.37, 31.07], [0.16, 5.75, 29.96], [2.75, 7.62, 48.68], [3.36, 9.24, 47.66], [4.45, 7.62, 46.8], [2.07, 9.24, 46.1], [1.11, 7.62, 45.22], [0.19, 9.24, 44.32], [2.5, 7.62, 43.73], [3.41, 9.24, 42.82], [4.3, 7.63, 41.88], [1.99, 9.25, 41.36], [1.1, 7.62, 40.42], [0.21, 9.24, 39.48], [2.53, 7.62, 38.96], [3.41, 9.24, 38.02], [4.3, 7.63, 37.08], [1.99, 9.25, 36.56], [1.1, 7.62, 35.61], [0.18, 9.24, 34.68], [2.51, 7.64, 34.1], [3.45, 9.23, 33.13], [4.42, 7.61, 32.23], [2.12, 9.28, 31.57], [1.09, 7.62, 30.56], [0.22, 9.35, 29.83], [2.75, 1.14, 48.68], [3.36, 2.76, 47.66], [4.45, 1.14, 46.8], [2.07, 2.76, 46.1], [1.11, 1.14, 45.22], [0.19, 2.76, 44.32], [2.5, 1.14, 43.73], [3.41, 2.76, 42.82], [4.3, 1.15, 41.88], [1.99, 2.77, 41.36], [1.1, 1.14, 40.42], [0.21, 2.76, 39.48], [2.53, 1.14, 38.96], [3.41, 2.76, 38.02], [4.3, 1.15, 37.08], [1.99, 2.77, 36.56], [1.1, 1.14, 35.61], [0.17, 2.76, 34.75], [2.49, 1.11, 34.12], [3.4, 2.74, 33.3], [4.4, 1.18, 32.36], [2.16, 2.73, 31.67], [1.02, 1.18, 30.77], [0.3, 2.92, 29.89]], "largest_force_eV_per_A": 0.036}, "notes_on_the_results": {"warnings": ["In r²SCAN's narrower gaps the two crystals' bands overlap, so charge that passes between them may make the offsets too small."]}, "run_times": ["structure search with the learned potential PET-MAD and D3 (100 atoms): 317 s on 16 vCPUs (AMD EPYC).", "r²SCAN+rVV10 potentials and edges of a bulk crystal in our DFT code, 2 runs (4 to 6 atoms): 6 to 7 s each on 16 vCPUs (Intel Xeon).", "HSE06 band edges of a bulk crystal in our DFT code (4 atoms): 36 s on 16 vCPUs (AMD EPYC).", "HSE06 band edges of a bulk crystal in our DFT code (6 atoms): 5 s on 16 vCPUs (AMD EPYC).", "r²SCAN+rVV10 relaxation of a slab in our DFT code, 3 runs (28 to 100 atoms): 49 to 368 s each on 16 vCPUs (AMD EPYC).", "r²SCAN+rVV10 single point of a slab in our DFT code, 3 runs (28 to 100 atoms): 23 to 97 s each on 16 vCPUs (AMD EPYC)."]}